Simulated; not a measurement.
{"formula": "Cr(SH)S", "space_group": "Pnma", "property": "orbital make-up of the electronic states", "method": {"name": "r²SCAN, with Löwdin's projections of the states", "program": "our DFT code", "known_error": "In our tests on 61 crystals, our DFT code and VASP agreed within 0.05 eV on a centre and 1 point on a share nine times in ten, but another choice of orbitals often changes a share by 10 to 60% of itself, and typically moves a centre by 0.1 eV, or by 0.3 for an early metal's d and 0.7 for a metal's p."}, "notes": ["Our DFT code projects the states on free atoms' orbitals, made orthogonal by Löwdin's method, and our own script averages over energy, so counts and shares are approximate.", "A shell's centre is the mean energy of the middle 80% of its filled states, over all its element's atoms, and its marks are the means around their 10% and 90% points. Its count includes its share of the bonds, so a formally empty shell has one too.", "Energies are from the valence-band top, and states are counted down to −12 eV, or −17 for Cr 3d and S 3p. A shell may have gaps between its marks, so its centre is a mean and needn't be a level. Weight in a distant band can pull a mark far out, and the centre too.", "The shares of the highest filled and the lowest empty state are means over any states that are degenerate with them. Those within 0.3 eV can differ, since a flatter band nearby can outweigh that state.", "The rest of the states lies in shells that aren't named, such as most elements' outer s, or in no orbital, as between the atoms. Most metals' empty p shells aren't projected on, so their neighbours' counts and shares take in part of that weight.", "The remaining notes are on the crystal's structure and ground state.", "r²SCAN can choose the wrong magnetic order, or give one to a crystal that really has none."], "caution": "The crystal's structure or ground state is in some doubt; see the notes after the results.", "structure": {"cell": {"a": 11.987, "b": 3.542, "c": 5.71}, "sites": [["Cr", "4c", 0.1237, 0.25, 0.0021], ["H", "4c", 0.3736, 0.25, 0.9296], ["S", "4c", 0.2956, 0.25, 0.7547], ["S", "4c", 0.4559, 0.25, 0.282]], "relaxed_in": "r²SCAN", "starting_structure": "a guess, made by putting other elements into another crystal's structure, and relaxing or resizing it with learned potentials"}, "values": {"filled_shells": {"Cr 3d": {"electrons_per_atom": 4.7, "centre_eV": -2.27, "lower_mark_eV": -5.3, "upper_mark_eV": -0.9}, "H 1s": {"electrons_per_atom": 0.5, "centre_eV": -5.95, "lower_mark_eV": -6.6, "upper_mark_eV": -3.3}, "S 3p": {"electrons_per_atom": 4.6, "centre_eV": -3.35, "lower_mark_eV": -6.0, "upper_mark_eV": -1.1}}, "shares_within_0.3_eV_of_the_valence_band_top_percent": {"S 3p": 64, "Cr 3d": 32, "the rest": 3}, "shares_within_0.3_eV_of_the_conduction_band_bottom_percent": {"Cr 3d": 60, "S 3p": 29, "the rest": 11}, "shares_of_the_highest_filled_state_percent": {"S 3p": 77, "Cr 3d": 21, "the rest": 2}, "shares_of_the_lowest_empty_state_percent": {"Cr 3d": 60, "S 3p": 30, "the rest": 10}, "other_spins_edge_below_the_valence_band_top_eV": 0.43, "other_spins_edge_above_the_conduction_band_bottom_eV": 0.53, "top_and_bottom_have_opposite_spins": false}, "ground_state": {"method": "r²SCAN", "program": "our DFT code", "energy_above_hull_meV_per_atom": 0, "magnetic_order": "ferromagnetic"}, "notes_on_the_results": {"notes": ["The remaining notes are on the crystal's structure and ground state.", "The gap depends on the magnetic order: on the k-points of the final runs in r²SCAN, an order with opposed spins at +1.1 meV per Cr has a gap about 0.5 eV wider than the given order's.", "Without a U, the gap in r²SCAN of a compound with moments on an open d shell can be several times too narrow."]}, "run_times": {"this_property": ["Our DFT code, r²SCAN single point with density of states (16 atoms, 105 k-points, 800-point k-mesh for the density of states, spin-polarised): 26 s on 16 vCPUs (AMD EPYC)."]}}